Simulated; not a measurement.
{"material": "amorphous Si₉₄Al₆ oxide", "family": "silicate, aluminate and oxynitride glasses", "design": {"Al": 6, "Mg": 0, "Sr": 0, "La": 0, "Y": 0, "Sc": 0, "Ta": 0, "Ti": 0, "nitrogen": 0}, "nominal_atomic_percent": {"Si": 31.65, "Al": 2.02, "O": 66.33}, "method": "One small cell of this glass, which a learned potential quenched from the melt. r²SCAN in the DFT code relaxed the atoms without spin, in a cell whose volume the potential had set, and HSE06 was run on the result. A gap lies between a cell's highest filled and lowest empty levels at Γ, so tail and defect states count. The formation energy is from the elements' crystals and O₂ and N₂ molecules, with no correction. The quench is many orders of magnitude faster than any real melt's, and the glass has no hydrogen or pores, so a deposited film may be denser or lighter. This composition may crystallise or unmix when it is really melted.", "check_against_measurements": "None of these values has been checked against measurements.", "atoms_in_the_cell": {"Al": 2, "O": 53, "Si": 25}, "shows_crystalline_order": false, "formation_energy_ev_per_atom": -2.912, "r2scan_gap_ev": 4.823, "hse06_gap_ev": 5.981, "relaxation": {"converged": true, "steps": 4, "energy_change_ev": -0.053, "largest_force_left_ev_per_angstrom": 0.06}, "structure_from_the_learned_potential": {"cubic_cell_side_angstrom": 10.66, "positions_angstrom": {"Al": [[7.848, 4.291, 10.479], [1.328, 3.87, 1.762]], "O": [[3.002, 10.223, 8.092], [6.068, 0.353, 0.377], [9.684, 0.467, 5.056], [9.702, 4.476, 5.234], [2.243, 8.136, 4.084], [3.822, 1.164, 6.219], [3.596, 4.871, 9.493], [7.86, 7.483, 7.91], [5.533, 3.142, 2.788], [4.181, 1.056, 2.185], [8.158, 5.692, 0.742], [9.348, 1.16, 2.593], [2.276, 1.763, 9.404], [7.529, 5.402, 6.384], [1.11, 10.515, 3.482], [6.07, 3.986, 10.312], [0.459, 2.427, 0.704], [0.254, 3.578, 3.055], [3.371, 2.646, 4.145], [7.635, 1.334, 9.054], [3.482, 3.849, 6.543], [9.051, 9.817, 8.662], [7.336, 1.551, 4.103], [3.519, 10.46, 10.647], [5.839, 5.834, 8.357], [4.757, 7.518, 3.798], [3.834, 9.157, 5.807], [1.539, 4.802, 5.112], [7.73, 8.159, 10.383], [8.379, 6.818, 4.431], [1.086, 4.077, 9.552], [3.465, 6.479, 5.774], [9.428, 0.502, 0.192], [10.382, 8.365, 3.895], [8.624, 7.893, 2.056], [3.554, 7.005, 1.42], [6.142, 7.059, 1.565], [10.339, 1.743, 8.849], [7.452, 4.297, 4.019], [5.644, 2.932, 5.431], [4.884, 1.229, 8.907], [1.293, 5.585, 1.633], [4.824, 9.267, 1.936], [8.057, 9.617, 3.844], [0.796, 2.258, 5.159], [8.587, 2.972, 0.659], [1.286, 8.313, 1.694], [2.978, 3.348, 1.678], [1.899, 5.647, 7.639], [1.803, 6.698, 10.098], [6.454, 9.7, 8.721], [8.252, 4.885, 8.859], [1.509, 10.552, 6.008]], "Si": [[8.562, 0.52, 3.878], [0.381, 3.762, 4.63], [8.814, 8.164, 3.614], [5.158, 4.867, 9.413], [0.629, 0.654, 4.876], [3.591, 7.827, 4.889], [9.134, 0.682, 9.269], [4.808, 7.686, 2.179], [4.665, 10.627, 1.129], [1.1, 8.87, 3.232], [4.064, 2.639, 5.611], [6.535, 2.972, 4.062], [7.67, 7.166, 1.005], [3.055, 10.418, 6.485], [4.0, 2.593, 2.639], [1.954, 6.923, 1.078], [7.796, 8.763, 8.901], [0.871, 2.474, 9.712], [8.311, 5.279, 4.986], [9.547, 1.816, 1.151], [2.598, 5.201, 6.242], [3.398, 0.602, 9.246], [6.261, 0.517, 9.414], [2.04, 5.365, 9.207], [7.465, 5.887, 7.901]]}}, "structure_relaxed_by_dft": {"cubic_cell_side_angstrom": 10.66, "positions_angstrom": {"Al": [[7.853, 4.299, 10.52], [1.343, 3.881, 1.771]], "O": [[3.003, 10.221, 8.069], [6.053, 0.366, 0.365], [9.689, 0.462, 5.065], [9.713, 4.477, 5.236], [2.234, 8.138, 4.06], [3.823, 1.165, 6.206], [3.602, 4.868, 9.518], [7.855, 7.475, 7.924], [5.555, 3.129, 2.785], [4.171, 1.064, 2.173], [8.152, 5.697, 0.784], [9.364, 1.147, 2.61], [2.278, 1.763, 9.387], [7.536, 5.39, 6.4], [1.113, 10.524, 3.469], [6.057, 4.022, 10.371], [0.463, 2.43, 0.703], [0.266, 3.582, 3.057], [3.388, 2.657, 4.129], [7.638, 1.327, 9.074], [3.502, 3.853, 6.522], [9.044, 9.812, 8.68], [7.353, 1.55, 4.106], [3.52, 10.465, 10.618], [5.834, 5.82, 8.365], [4.744, 7.528, 3.787], [3.825, 9.157, 5.798], [1.549, 4.803, 5.096], [7.71, 8.15, 10.392], [8.391, 6.815, 4.437], [1.096, 4.073, 9.558], [3.463, 6.483, 5.758], [9.425, 0.488, 0.208], [10.38, 8.376, 3.883], [8.612, 7.899, 2.063], [3.53, 7.007, 1.413], [6.119, 7.057, 1.56], [10.329, 1.738, 8.864], [7.466, 4.296, 4.031], [5.655, 2.923, 5.423], [4.89, 1.226, 8.886], [1.28, 5.592, 1.631], [4.801, 9.277, 1.917], [8.05, 9.611, 3.852], [0.8, 2.258, 5.151], [8.582, 2.961, 0.686], [1.269, 8.316, 1.674], [3.001, 3.377, 1.671], [1.913, 5.629, 7.632], [1.805, 6.698, 10.082], [6.451, 9.693, 8.731], [8.233, 4.877, 8.892], [1.51, 10.555, 5.992]], "Si": [[8.567, 0.506, 3.892], [0.387, 3.763, 4.629], [8.813, 8.161, 3.616], [5.161, 4.874, 9.438], [0.629, 0.656, 4.867], [3.581, 7.835, 4.874], [9.13, 0.666, 9.291], [4.785, 7.695, 2.169], [4.654, 10.635, 1.114], [1.091, 8.883, 3.211], [4.075, 2.636, 5.593], [6.551, 2.972, 4.064], [7.652, 7.167, 1.018], [3.051, 10.422, 6.464], [4.017, 2.602, 2.627], [1.936, 6.925, 1.072], [7.787, 8.756, 8.914], [0.871, 2.464, 9.714], [8.319, 5.28, 4.996], [9.547, 1.801, 1.158], [2.611, 5.195, 6.227], [3.402, 0.602, 9.224], [6.263, 0.51, 9.411], [2.048, 5.361, 9.205], [7.474, 5.881, 7.919]]}}, "run_times": ["a learned potential's quench at 7 K/ps in LAMMPS, 4 melts to a run, 4 runs (401 atoms): 5,141 to 5,272 s each on 4 vCPUs (AMD EPYC).", "a learned potential's quench of 6 small cells in LAMMPS (80 atoms): 263 s on 4 vCPUs (AMD EPYC).", "r²SCAN relaxation, 6 runs (80 atoms): 21 to 58 s each on 16 vCPUs (AMD EPYC, Intel Xeon).", "r²SCAN single point, 6 runs (80 atoms): 6 to 12 s each on 16 vCPUs (AMD EPYC).", "HSE06 single point, 6 runs (80 atoms): 15 to 22 s each on 16 vCPUs (AMD EPYC)."]}